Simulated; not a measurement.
{"material": "P6₃/mmc Sr(0001) on Pnna GeAsSe(001)", "family": "metals on semiconductors and insulators", "design": {"substrate": "GeAsSe", "film": "Sr", "fit": 1}, "method": "Our DFT code. r²SCAN+rVV10 with PAW at 480 eV and a dipole correction, on two stoichiometric slabs that meet at one interface, in vacuum. A metal's slab is about 12 Å thick, and another's about 18 to 22 Å, or less in the densest crystals. The learned potential PET-MAD, with D3, thins the strained film, relaxes each slab's far face, and searches the placings of a few stored endings. It moves a magnetic metal, and some other magnets, only as a whole, and those thin as a usual metal does. For up to three pairs of endings, DFT then relaxes up to 6 Å on each side of the interface, with the rest of the film rigid, and the same atoms of each slab alone. The values are those of the pair with the highest work of separation less the cost of its two cuts, which is the potential's less what the bare slabs gain in DFT. Band edges are the unstrained bulk crystals' in HSE06, plus spin–orbit shifts from r²SCAN in VASP where an element is as heavy as Cu (in a magnet, only with Se, Br, Te or I). They are lined up by the atoms' potentials in each slab's middle, and followed to the interface along any field there. Where a metal's carriers enter r²SCAN's own bands, they are read just behind the relaxed atoms. The crystals were relaxed once beforehand in VASP's r²SCAN+rVV10, and PET-MAD ranked their faces.", "check_against_measurements": {"summary": "The barriers were compared with published measurements on 249 pairs, whatever face was measured and with a pair's two barriers related by its measured gap, and were 0.45 eV off for electrons and 0.53 for holes (root mean square), with the largest misses on wide gaps. Their differences between two substrates under one metal beat predicting none, though for electrons only narrowly without the gaps of over 5 eV, but those between two metals on one substrate didn't: they were 0.44 eV off against 0.38, though 70% of those measured at 0.2 eV or more had the right sign. The works were compared with those of 62 pairs, mostly from liquid drops on ceramics or glass and then raised by 28% (the median by which the solid metals' calculated surface energies exceed their liquids' measured surface tensions), and were 0.76 J/m² too high on average, most of all on nitrides, SiC and diamond, and their differences were worse than predicting none (1.04 against 0.54 J/m²). The dipole is unchecked. Where two metals' barriers were calculated to differ by 0.65 eV or more, the measured difference was typically a third of that, so a ranking of metals is the calculation's, and may not hold in real contacts. The 25 electron barriers that were calculated at 0.6 eV or less, with 1.5 eV or more for holes, were 0.5 eV too low on average. About a fifth of the library was added after this comparison: most of its magnets, ordered alloys and semimetals, every crystal of over 24 atoms, and those with Pr, Nd or a noble gas. Eleven electron barriers with those metals, seven of them Cr's, were then 0.77 eV off, or 0.43 without Cr on BN, which was 2.2 eV too low. Three more were stopped unfinished.", "properties": {"electron barrier": {"bar": "missed, with an error in a change of substrate of 0.63 eV, against a bar of 0.40 and 1.31 for predicting no change", "least_change_taken_as_resolved": "0.65 eV"}, "hole barrier": {"bar": "missed, with an error in a change of substrate of 0.80 eV, against a bar of 0.40 and 1.71 for predicting no change", "least_change_taken_as_resolved": "0.8 eV"}}, "failed": {"a barrier's change between two metals on one substrate": "an error of 0.44 eV, against a bar of 0.40 and 0.38 for predicting no change", "work of separation": "an error in a change of 1.04 J/m², against a bar of 0.45 and 0.54 for predicting no change"}}, "known_limit": "Against measurements of liquid metals on crystals with a gap, this method's works of separation did worse than predicting no change. They are those of ideal, clean faces, and can be many times the measured ones, above all on diamond, SiC and nitrides.", "no_result": "In the learned potential PET-MAD the two crystals' atoms mix at once, so the search found no abrupt interface.", "run_times": ["r²SCAN+rVV10 potentials and edges of a bulk crystal in our DFT code (24 atoms): 32 s on 16 vCPUs (Intel Xeon).", "HSE06 band edges of a bulk crystal in our DFT code (24 atoms): 33 s on 60 vCPUs (Intel Xeon)."]}